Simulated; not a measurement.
{"formula": "YCu2GaSi", "space_group": "I4mm", "property": "orbital make-up of the electronic states", "method": {"name": "r²SCAN, with Löwdin's projections of the states", "program": "our DFT code", "known_error": "In our tests on 61 crystals, our DFT code and VASP agreed within 0.05 eV on a centre and 1 point on a share nine times in ten, but another choice of orbitals often changes a share by 10 to 60% of itself, and typically moves a centre by 0.1 eV, or by 0.3 for an early metal's d and 0.7 for a metal's p."}, "notes": ["Our DFT code projects the states on free atoms' orbitals, made orthogonal by Löwdin's method, and our own script averages over energy, so counts and shares are approximate.", "A shell's centre is the mean energy of the middle 80% of its filled states, over all its element's atoms, and its marks are the means around their 10% and 90% points. Its count includes its share of the bonds, so a formally empty shell has one too.", "Energies are from the Fermi level, and states are counted down to −12 eV, or −17 for Y 4d, Ga 4s, Ga 4p and Si 3p. A shell may have gaps between its marks, so its centre is a mean and needn't be a level. Weight in a distant band can pull a mark far out, and the centre too.", "Densities of states are of both spins, and are converged to about 5%, except beside narrow peaks and in dips. Those at the Fermi level are averaged over about 0.1 eV, so beside a steep edge they take in its tail.", "The rest of the states lies in shells that aren't named, such as most elements' outer s, or in no orbital, as between the atoms. Most metals' empty p shells aren't projected on, so their neighbours' counts and shares take in part of that weight.", "The d shell of Y is wide enough to take in part of the neighbours' states, so its weight in the filled states and at the Fermi level can be too high."], "structure": {"cell": {"a": 4.028, "c": 9.99}, "sites": [["Y", "2a", 0, 0, 0], ["Cu", "4b", 0, 0.5, 0.2423], ["Ga", "2a", 0, 0, 0.3785], ["Si", "2a", 0, 0, 0.6208]], "relaxed_in": "r²SCAN", "starting_structure": "a guess, made by putting other elements into another crystal's structure, and relaxing or resizing it with learned potentials"}, "values": {"filled_shells": {"Y 4d": {"electrons_per_atom": 2.2, "centre_eV": -2.54, "lower_mark_eV": -7.5, "upper_mark_eV": -0.4}, "Cu 3d": {"electrons_per_atom": 9.7, "centre_eV": -3.57, "lower_mark_eV": -4.6, "upper_mark_eV": -2.5}, "Ga 4s": {"electrons_per_atom": 1.2, "centre_eV": -7.0, "lower_mark_eV": -9.6, "upper_mark_eV": -2.2}, "Ga 4p": {"electrons_per_atom": 2.6, "centre_eV": -2.98, "lower_mark_eV": -6.9, "upper_mark_eV": -0.6}, "Si 3p": {"electrons_per_atom": 3.2, "centre_eV": -3.38, "lower_mark_eV": -6.3, "upper_mark_eV": -0.9}}, "states_at_the_fermi_level_per_eV_per_atom": 0.3, "mean_states_per_eV_per_atom_in_ranges_from_the_fermi_level": {"−1.5 to 0 eV": 0.48, "−0.3 to 0 eV": 0.31, "0 to 0.3 eV": 0.3, "0 to 1.5 eV": 0.23}, "shares_at_the_fermi_level_percent": {"Y 4d": 36, "Ga 4p": 23, "Si 3p": 13, "Cu 3d": 13, "Ga 4s": 2, "the rest": 12}, "states_at_the_fermi_level_per_eV_per_atom_of_its_element": {"Y 4d": 0.54, "Cu 3d": 0.095, "Ga 4s": 0.037, "Ga 4p": 0.35, "Si 3p": 0.2}}, "ground_state": {"method": "r²SCAN", "program": "our DFT code", "energy_above_hull_meV_per_atom": 0, "magnetic_order": "none"}, "notes_on_the_results": {"notes": ["Within 1.5 eV of the Fermi level the density of states, per eV and atom and averaged over about 0.1 eV, is highest (0.62) at −1.35 eV. It stays above half of that from −2.33 to −0.18 eV, which reaches beyond those 1.5 eV. Within 1.5 eV of the Fermi level it is lowest (0.16) at the upper end of that range."]}, "run_times": {"this_property": ["Our DFT code, r²SCAN single point with density of states (5 atoms, 10×10×10 k-mesh, 18×18×18 k-mesh for the density of states): 56 s on 4 vCPUs (AMD EPYC)."]}}